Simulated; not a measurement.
{"formula": "Cu3TaTe3Se", "space_group": "R3m", "property": "phonon spectrum", "method": {"name": "harmonic phonons by finite displacements in r²SCAN+rVV10", "program": "The DFT code for the forces and phonopy 4.13 for the interpolation, with our own scripts for the force constants and sums", "known_error": "In our tests of r²SCAN on insulators without moments, the highest optical frequency at Γ, without any longitudinal shift, was typically 1.3% from the measured one (91 crystals) and the entropy at 298 K 1.2% (62), with nine in ten within about 6 and 4%, but one soft polar mode was 30% too low."}, "notes": ["The force constants are from frozen waves at 4 distinct wavevectors, on a superlattice that is at least 11 Å across.", "The LO–TO splitting is from Born charges and ε∞ found by perturbation theory with r²SCAN.", "The optical frequencies at Γ are without the shift of the longitudinal modes.", "The sums over the modes are given whether or not the crystal survives to each temperature, and leave out anharmonicity and thermal expansion.", "An instability between the calculated wavevectors could be missed, as could a weak one to a uniform strain.", "The Debye temperature is that of a Debye spectrum with the same mean frequency, and can lie far from the usual one, which rests on the sound waves.", "The dispersion's lines are in the reciprocal axes of the conventional cell, and run from Γ up to the wave that doubles the primitive cell. A point with * is interpolated, which is least sure for the lowest branches, and can make a real mode imaginary. At ζ = 0 the longitudinal modes have their shift for that direction.", "Wavevectors q are in the reciprocal axes of the conventional cell.", "The values leave out spin–orbit coupling.", "The remaining notes are on the crystal's structure and ground state.", "r²SCAN+rVV10 puts Cu's and Ag's filled d levels too high, so such a compound's gap is typically 0.6 to 1.1 eV too narrow, and can close."], "structure": {"cell": {"a": 8.21, "c": 10.213}, "sites": [["Cu", "9b", 0.1645, 0.8355, 0], ["Ta", "3a", 0, 0, 0.1674], ["Te", "9b", 0.1757, 0.8243, 0.2537], ["Se", "3a", 0, 0, 0.9283]], "relaxed_in": "r²SCAN+rVV10", "starting_structure": "a guess, made by putting other elements into another crystal's structure, and relaxing or resizing it with learned potentials"}, "values": {"has_imaginary_modes": false, "highest_frequency_cm-1": 272, "optical_frequencies_at_gamma_cm-1": [64, 68, 68, 100, 101, 101, 137, 139, 139, 143, 143, 170, 170, 170, 171, 182, 182, 193, 229, 229, 268], "highest_longitudinal_frequency_at_gamma_cm-1": 272, "frequencies_at_zone_boundary_cm-1": {"q = (0, 0, 3/2)": [36, 40, 40, 68, 68, 73, 83, 83, 121, 131, 131, 143, 154, 161, 161, 170, 170, 176, 182, 182, 204, 231, 231, 271], "q = (1/2, 0, 1/2)": [37, 38, 60, 63, 66, 76, 101, 101, 104, 118, 135, 137, 137, 161, 164, 171, 171, 174, 177, 181, 198, 228, 229, 268], "q = (0, 1/2, 1)": [39, 58, 58, 63, 72, 74, 85, 108, 109, 119, 122, 138, 155, 156, 162, 169, 171, 175, 180, 181, 200, 228, 229, 268]}, "dispersion_cm-1": {"(ζ, 0, 0)": {"ζ = 0": [0, 0, 0, 64, 68, 68, 100, 101, 102, 137, 139, 139, 143, 143, 170, 170, 170, 171, 182, 182, 193, 229, 231, 268], "ζ = 3/8*": [29, 29, 51, 62, 68, 70, 99, 100, 107, 123, 130, 137, 147, 152, 169, 170, 170, 173, 177, 182, 196, 228, 230, 268], "ζ = 3/4*": [47, 48, 49, 60, 68, 73, 93, 95, 113, 123, 128, 139, 152, 157, 163, 170, 171, 175, 180, 182, 200, 229, 229, 269], "ζ = 9/8*": [42, 48, 49, 64, 66, 73, 90, 94, 114, 126, 127, 139, 156, 158, 160, 170, 171, 175, 182, 182, 202, 229, 230, 270], "ζ = 3/2": [39, 58, 58, 63, 72, 74, 85, 108, 109, 119, 122, 138, 155, 156, 162, 169, 171, 175, 180, 181, 200, 228, 229, 268]}, "(ζ, ζ, 0)": {"ζ = 0": [0, 0, 0, 64, 68, 68, 100, 101, 102, 137, 139, 139, 143, 143, 170, 170, 170, 171, 182, 182, 193, 229, 231, 268], "ζ = 1/6*": [23, 24, 41, 64, 68, 69, 99, 101, 105, 126, 133, 137, 146, 150, 169, 170, 170, 172, 178, 182, 195, 229, 230, 268], "ζ = 1/4*": [33, 36, 55, 62, 68, 70, 99, 101, 107, 121, 129, 136, 148, 152, 169, 170, 171, 173, 177, 181, 197, 228, 229, 268], "ζ = 1/3*": [41, 46, 59, 61, 69, 71, 95, 103, 108, 119, 125, 137, 151, 154, 167, 169, 171, 174, 178, 181, 198, 228, 229, 268], "ζ = 1/2": [39, 58, 58, 63, 72, 74, 85, 108, 109, 119, 122, 138, 155, 156, 162, 169, 171, 175, 180, 181, 200, 228, 229, 268]}, "(0, 0, ζ)": {"ζ = 0": [0, 0, 0, 64, 68, 68, 100, 101, 101, 137, 139, 139, 143, 143, 170, 170, 170, 171, 182, 182, 193, 229, 229, 272], "ζ = 3/8*": [23, 23, 38, 61, 69, 69, 101, 101, 103, 131, 131, 137, 149, 149, 167, 170, 170, 172, 182, 182, 195, 229, 229, 271], "ζ = 3/4*": [39, 39, 53, 65, 68, 68, 98, 98, 109, 126, 126, 139, 155, 155, 161, 170, 170, 173, 182, 182, 200, 229, 229, 270], "ζ = 9/8*": [42, 44, 44, 66, 66, 74, 89, 89, 117, 129, 129, 141, 156, 159, 159, 170, 170, 175, 182, 182, 203, 230, 230, 270], "ζ = 3/2": [36, 40, 40, 68, 68, 73, 83, 83, 121, 131, 131, 143, 154, 161, 161, 170, 170, 176, 182, 182, 204, 231, 231, 271]}}, "density_of_states": {"bin_width_cm-1": 20, "percent_of_modes": [0, 3, 9, 12, 5, 8, 11, 8, 20, 9, 1, 8, 0, 4]}, "mean_frequency_cm-1": 137, "mean_frequency_by_element_cm-1": {"Cu": 137, "Ta": 150, "Te": 125, "Se": 163}, "debye_temperature_of_the_mean_frequency_K": 263, "widest_gap_cm-1": 37, "branch_groups": [{"branches": 6, "range_cm-1": [0, 76], "kinetic_energy_percent": {"Te": 48, "Cu": 30, "Ta": 14}}, {"branches": 14, "range_cm-1": [83, 182], "kinetic_energy_percent": {"Cu": 48, "Te": 32, "Se": 12}}, {"branches": 1, "range_cm-1": [193, 204], "kinetic_energy_percent": {"Te": 62, "Cu": 23, "Se": 11}}, {"branches": 2, "range_cm-1": [228, 231], "kinetic_energy_percent": {"Te": 47, "Ta": 42, "Cu": 11}}, {"branches": 1, "range_cm-1": [268, 272], "kinetic_energy_percent": {"Se": 63, "Ta": 31}}], "zero_point_energy_meV_per_atom": 25.5, "vibrational_free_energy_meV_per_atom": {"50 K": 25, "100 K": 19, "200 K": -5, "298 K": -40, "600 K": -191, "1000 K": -452}, "vibrational_entropy_J_per_K_mol_atoms": {"50 K": 5.7, "100 K": 15.3, "200 K": 29.6, "298 K": 39.0, "600 K": 56.0, "1000 K": 68.7}, "isochoric_heat_capacity_J_per_K_mol_atoms": {"50 K": 9.6, "100 K": 17.9, "200 K": 22.7, "298 K": 23.9, "600 K": 24.7, "1000 K": 24.8}, "isochoric_specific_heat_at_298_K_J_per_g_K": 0.229, "mean_on_site_force_constant_N_per_m": {"Cu": 79, "Ta": 305, "Te": 144, "Se": 147}, "rms_displacement_along_one_axis_at_298_K_Å": {"Cu": 0.117, "Ta": 0.083, "Te": 0.101, "Se": 0.102}, "rms_displacement_along_one_axis_at_0_K_Å": {"Cu": 0.049, "Ta": 0.031, "Te": 0.038, "Se": 0.042}, "rms_displacement_by_axis_at_298_K_Å": {"Cu": {"c": 0.12, "perpendicular to c": 0.115}, "Ta": {"c": 0.086, "perpendicular to c": 0.082}, "Te": {"c": 0.107, "perpendicular to c": 0.098}, "Se": {"c": 0.094, "perpendicular to c": 0.106}}}, "ground_state": {"method": "r²SCAN+rVV10", "program": "dft", "energy_above_hull_meV_per_atom": 2, "magnetic_order": "none"}, "notes_on_the_results": {"notes": ["The zone's boundary is listed only where a wave doubles the cell. The softest mode there has 67% of its kinetic energy on Te and 33% on Cu, and moves the atoms mostly perpendicular to c."]}, "run_times": {"this_property": ["r²SCAN+rVV10 single point, 13 runs (8 atoms, 128 k-points): 18 to 34 s each on 4 vCPUs (AMD EPYC), summing to 6.7 min.", "r²SCAN+rVV10 single point, 34 runs (16 atoms): from 11 s (64 k-points) to 22 s (4×4×4 k-mesh) on 16 vCPUs (AMD EPYC), summing to 11 min.", "r²SCAN DFPT permittivity and Born charges with their ground state (8 atoms, 108 k-points, further k-points of its own for the field's response): 21 s on 16 vCPUs (AMD EPYC).", "phonopy, phonon spectrum and thermal properties from given force constants (8 atoms): 2 s on 4 vCPUs (AMD EPYC).", "phonopy, phonon density of states from given force constants (8 atoms): 2 s on 4 vCPUs (AMD EPYC).", "phonopy, phonon dispersion from given force constants (8 atoms): 2 s on 4 vCPUs (AMD EPYC).", "Together these used 3.5 vCPU-hours."]}}